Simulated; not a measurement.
{"formula": "Mg4RhGe", "space_group": "C2/c", "property": "Bader charges", "method": {"name": "r²SCAN, with Bader's analysis of the density", "program": "our DFT code", "known_error": "In our tests on over 100 crystals, our DFT code's and VASP's mean charges of an element differed by 0.01 e in the median, and by about 0.3 e at most, in perchlorates, where our DFT code's match a calculation with all the electrons."}, "notes": ["A Bader charge is not an oxidation state: in a salt it's usually smaller, and in an alloy it also counts how the atoms share the space.", "Our own script averages the atoms' charges, and gives any maximum of the density on a bond between two like atoms of a non-metal or metalloid to those atoms.", "Electrons between the atoms, as in an electride, count as an atom's unless the density has a maximum there."], "values": {"mean_charges_e": {"Mg": 1.47, "Rh": -3.06, "Ge": -2.84}, "mean_basin_volumes_Å3": {"Mg": 8.4, "Rh": 40.9, "Ge": 49.1}}, "structure": {"cell": {"a": 8.403, "b": 12.079, "c": 5.708, "beta": 121.58}, "sites": [["Mg", "8f", 0.1149, 0.1726, 0.076], ["Mg", "8f", 0.2063, 0.4444, 0.2727], ["Rh", "4e", 0, 0.0089, 0.25], ["Ge", "4e", 0, 0.638, 0.25]], "relaxed_in": "r²SCAN", "starting_structure": "a guess, made by putting other elements into a known structure and scaling its cell"}, "ground_state": {"method": "r²SCAN", "program": "our DFT code", "energy_above_hull_meV_per_atom": 134, "magnetic_order": "none"}, "run_times": {"this_property": ["Our DFT code, r²SCAN single point with Bader charges (12 atoms, 360 k-points): 17 s on 16 vCPUs (AMD EPYC)."]}}